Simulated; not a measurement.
{"series": "Slip in rock-salt TiN", "what_changes": "the fault or slip", "about": "These values are gathered from the members' own records, and the series may have further members that aren't given here. A pair of members is compared in the methods that have both. The methods disagree on it if two put it in opposite orders, each by more than any stated margin, and it's otherwise too close to tell if one is within that margin. Signs are counted likewise. A percentage is null where the mean size is within the margin. Agreement between methods doesn't show that they're right.", "quantities": [{"quantity": "the highest energy on the straight path, in mJ/m²", "methods_and_checks": ["r²SCAN relaxed a member in the DFT code, with plane waves and PAW, and any other functional is a single point on that structure, scaled to its own volume but for HSE06 and TASK. The energy of slip hasn't been checked against measurements."], "members": [{"member": "slip by 1/2[1 -1 0] on (1 1 0)", "r2SCAN": 1446.0, "PBEsol": 1549.0, "RPBE": 1191.0, "LDA": 1667.0}, {"member": "slip by 1/2[1 -1 0] on (1 1 1)", "r2SCAN": 2407.0, "PBEsol": 2506.0, "RPBE": 2060.0, "LDA": 2689.0}, {"member": "slip by 1/2[1 1 0] on (0 0 1)", "r2SCAN": 2549.0, "PBEsol": 2520.0, "RPBE": 2074.0, "LDA": 2722.0}, {"member": "slip by 1/6[-1 -1 2] on (1 1 1)", "r2SCAN": 1673.0, "PBEsol": 1680.0, "RPBE": 1452.0, "LDA": 1778.0}], "agreement": {"margin": 5.0, "all methods": {"on_each_member's_sign": {"agree": 4, "disagree": 0}, "on_each_pair's_order": {"agree": 6, "disagree": 0}}, "PBEsol against r2SCAN": {"on_each_member's_sign": {"agree": 4, "disagree": 0}, "on_each_pair's_order": {"agree": 6, "disagree": 0}, "mean_difference": 45.0, "mean_absolute_difference_as_percent_of_the_mean_size": 2.9, "mean_absolute_difference_in_changes_between_members_as_percent_of_their_mean_size": 12.1}, "RPBE against r2SCAN": {"on_each_member's_sign": {"agree": 4, "disagree": 0}, "on_each_pair's_order": {"agree": 6, "disagree": 0}, "mean_difference": -324.0, "mean_absolute_difference_as_percent_of_the_mean_size": 16.1, "mean_absolute_difference_in_changes_between_members_as_percent_of_their_mean_size": 21.1}, "LDA against r2SCAN": {"on_each_member's_sign": {"agree": 4, "disagree": 0}, "on_each_pair's_order": {"agree": 6, "disagree": 0}, "mean_difference": 195.0, "mean_absolute_difference_as_percent_of_the_mean_size": 9.7, "mean_absolute_difference_in_changes_between_members_as_percent_of_their_mean_size": 14.3}}}]}